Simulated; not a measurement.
{"formula": "Ca5Sn3Br", "space_group": "C2/m", "property": "orbital make-up of the electronic states", "method": {"name": "r²SCAN, with Löwdin's projections of the states", "program": "our DFT code", "known_error": "In our tests on 61 crystals, our DFT code and VASP agreed within 0.05 eV on a centre and 1 point on a share nine times in ten, but another choice of orbitals often changes a share by 10 to 60% of itself, and typically moves a centre by 0.1 eV, or by 0.3 for an early metal's d and 0.7 for a metal's p."}, "notes": ["Our DFT code projects the states on free atoms' orbitals, made orthogonal by Löwdin's method, and our own script averages over energy, so counts and shares are approximate.", "A shell's centre is the mean energy of the middle 80% of its filled states, over all its element's atoms, and its marks are the means around their 10% and 90% points. Its count includes its share of the bonds, so a formally empty shell has one too.", "Energies are from the valence-band top, and states are counted down to −17 eV. A shell may have gaps between its marks, so its centre is a mean and needn't be a level. Weight in a distant band can pull a mark far out, and the centre too.", "The shares of the highest filled and the lowest empty state are means over any states that are degenerate with them. Those within 0.3 eV can differ, since a flatter band nearby can outweigh that state.", "The rest of the states lies in shells that aren't named, such as most elements' outer s, or in no orbital, as between the atoms. Most metals' empty p shells aren't projected on, so their neighbours' counts and shares take in part of that weight.", "The empty d shell of Ca is projected on for the shares, and not for the counts.", "The d shell of Ca is wide enough to take in part of the neighbours' states, so its weight in the filled states can be too high.", "These states are calculated without spin–orbit coupling, which would split Br 4p and Sn 5p."], "caution": "The crystal's structure or ground state is in some doubt; see the notes after the results.", "structure": {"cell": {"a": 9.524, "b": 16.288, "c": 6.933, "beta": 93.95}, "sites": [["Ca", "4g", 0, 0.3222, 0], ["Ca", "4h", 0, 0.3459, 0.5], ["Ca", "4i", 0.2641, 0, 0.2502], ["Ca", "8j", 0.133, 0.1309, 0.739], ["Sn", "4i", 0.4046, 0, 0.8089], ["Sn", "8j", 0.2032, 0.2032, 0.3012], ["Br", "2a", 0, 0, 0], ["Br", "2c", 0, 0, 0.5]], "relaxed_in": "r²SCAN", "starting_structure": "a guess, made by putting other elements into another crystal's structure, and relaxing or resizing it with learned potentials"}, "values": {"filled_shells": {"Sn 5s": {"electrons_per_atom": 1.7, "centre_eV": -6.9, "lower_mark_eV": -8.0, "upper_mark_eV": -4.9}, "Sn 5p": {"electrons_per_atom": 4.0, "centre_eV": -1.46, "lower_mark_eV": -3.0, "upper_mark_eV": -0.5}, "Br 4p": {"electrons_per_atom": 5.7, "centre_eV": -5.87, "lower_mark_eV": -6.8, "upper_mark_eV": -4.6}}, "shares_within_0.3_eV_of_the_valence_band_top_percent": {"Sn 5p": 59, "Ca 3d": 35, "Br 4p": 2, "the rest": 3}, "shares_within_0.3_eV_of_the_conduction_band_bottom_percent": {"Ca 3d": 46, "Sn 5p": 37, "Sn 5s": 4, "Br 4p": 1, "the rest": 13}, "shares_of_the_highest_filled_state_percent": {"Sn 5p": 58, "Ca 3d": 38, "Br 4p": 2, "the rest": 2}, "shares_of_the_lowest_empty_state_percent": {"Ca 3d": 42, "Sn 5p": 36, "Sn 5s": 7, "the rest": 14}}, "ground_state": {"method": "r²SCAN", "program": "our DFT code", "energy_above_hull_meV_per_atom": 5, "magnetic_order": "none"}, "notes_on_the_results": {"notes": ["The remaining notes are on the crystal's structure and ground state.", "The crystal's relaxation began in space group P-1 with 18 atoms in the primitive cell, and ended within 0.03 Å of the higher symmetry of space group C2/m.", "In r²SCAN, a gap as narrow as this crystal's is often half the real one, or less."]}, "run_times": {"this_property": ["Our DFT code, r²SCAN single point with density of states, 2 runs (18 atoms, 80 k-points, 392-point k-mesh for the density of states): 2.0 to 2.8 min each on 16 vCPUs (Intel Xeon).", "Of these, the runs added for the analysis of the shells (methods run: r²SCAN) used 45 vCPU-minutes.", "Of these, the runs added for the analysis of the band edges (methods run: r²SCAN) used 33 vCPU-minutes.", "A calculation may also rest on runs that weren't added for it."]}}